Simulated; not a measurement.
{"series": "Adsorption of Ti(NMe2)4 on layered materials", "what_changes": "the material", "about": "These values are gathered from the members' own records, and the series may have further members that aren't given here. A pair of members is compared in the methods that have both. The methods disagree on it if two put it in opposite orders, each by more than any stated margin, and it's otherwise too close to tell if one is within that margin. Signs are counted likewise. A percentage is null where the mean size is within the margin. Agreement between methods doesn't show that they're right.", "quantities": [{"quantity": "adsorption energy, in eV", "methods_and_checks": ["Plane-wave PAW DFT, with one adsorbate in a periodic slab's cell. A learned potential proposed the poses, r²SCAN+rVV10 relaxed the best, and the other functionals took its lowest structure, which they relaxed again on metals and left as it was elsewhere, so another form may be lower in them. Each value is for the lowest structure found in which the adsorbate stays whole, counted from the clean slab and the free adsorbate, and is negative for binding. A member that reacted in every start, or in effect in its lowest structure, is missing. Reactions weren't searched for and no barrier was calculated, so a member with no remark on a lower product may be only metastable too. Members can also differ in their cell, as each one's coverage shows, and unlike surfaces in their slab's thickness and in how fully they're ended."], "members": [{"member": "a free sheet of graphene", "note": "0.8 per nm²; no bond to the surface; its class is unchecked against measurements", "r²SCAN+rVV10": -0.66, "rev-vdW-DF2": -0.62, "RPBE-D3": -0.66}, {"member": "a free monolayer of h-BN", "note": "0.7 per nm²; no bond to the surface; its class is unchecked against measurements", "r²SCAN+rVV10": -0.62, "rev-vdW-DF2": -0.57, "RPBE-D3": -0.61, "HSE06-D3": -0.68, "ωB97M-V": -0.74}, {"member": "a free monolayer of MoS₂", "note": "0.7 per nm²; no bond to the surface; its class is unchecked against measurements", "r²SCAN+rVV10": -0.69, "rev-vdW-DF2": -0.67, "RPBE-D3": -0.78, "HSE06-D3": -0.99, "ωB97M-V": -0.81}, {"member": "a free monolayer of WS₂", "note": "0.7 per nm²; no bond to the surface; its class is unchecked against measurements", "r²SCAN+rVV10": -0.68, "rev-vdW-DF2": -0.65, "RPBE-D3": -0.8, "HSE06-D3": -1.03, "ωB97M-V": -0.81}, {"member": "a free monolayer of WSe₂", "note": "0.7 per nm²; no bond to the surface; its class is unchecked against measurements", "r²SCAN+rVV10": -0.68, "rev-vdW-DF2": -0.62, "RPBE-D3": -0.82, "HSE06-D3": -1.07, "ωB97M-V": -0.82}], "agreement": {"margin": 0.05, "all methods": {"on_each_member's_sign": {"agree": 5, "disagree": 0}, "on_each_pair's_order": {"agree": 2, "disagree": 0, "too_close_to_tell": 8}}, "rev-vdW-DF2 against r²SCAN+rVV10": {"on_each_member's_sign": {"agree": 5, "disagree": 0}, "on_each_pair's_order": {"agree": 2, "disagree": 0, "too_close_to_tell": 8}, "mean_difference": 0.04, "mean_absolute_difference_as_percent_of_the_mean_size": 6.0, "mean_absolute_difference_in_changes_between_members_as_percent_of_their_mean_size": null}, "RPBE-D3 against r²SCAN+rVV10": {"on_each_member's_sign": {"agree": 5, "disagree": 0}, "on_each_pair's_order": {"agree": 3, "disagree": 0, "too_close_to_tell": 7}, "mean_difference": -0.068, "mean_absolute_difference_as_percent_of_the_mean_size": 10.8, "mean_absolute_difference_in_changes_between_members_as_percent_of_their_mean_size": null}, "HSE06-D3 against r²SCAN+rVV10": {"on_each_member's_sign": {"agree": 4, "disagree": 0}, "on_each_pair's_order": {"agree": 3, "disagree": 0, "too_close_to_tell": 3}, "mean_difference": -0.275, "mean_absolute_difference_as_percent_of_the_mean_size": 41.2, "mean_absolute_difference_in_changes_between_members_as_percent_of_their_mean_size": null}, "ωB97M-V against r²SCAN+rVV10": {"on_each_member's_sign": {"agree": 4, "disagree": 0}, "on_each_pair's_order": {"agree": 3, "disagree": 0, "too_close_to_tell": 3}, "mean_difference": -0.128, "mean_absolute_difference_as_percent_of_the_mean_size": 19.1, "mean_absolute_difference_in_changes_between_members_as_percent_of_their_mean_size": null}}}]}